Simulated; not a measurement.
{"material": "a (001) superlattice of perovskite CaTiO₃ and CaHfO₃, with 1 and 1 planes of cations in turn, stress-free", "wanted": "its energy against competing phases", "series": ["a (001) superlattice of perovskite CaTiO₃ and another oxide, with 1 and 1 planes of cations in turn, stress-free: that oxide changes", "a (hkl) superlattice of perovskite CaTiO₃ and CaHfO₃, with 1 and 1 planes of cations in turn, stress-free: the layers' plane changes"], "method": "Plane-wave PAW DFT in VASP 6.6.1 (a patched build, r10), at 0 K and without spin, in a neutral periodic cell, Ca₈Ti₄Hf₄O₂₄. It has a cutoff of 600 eV, mostly the GW potentials, a correction for Pulay stress, and 8 k-points, moved a quarter of a step off Γ. The learned potential PET-MAD searched for distortions from 34 shaken starts, and PBEsol relaxed its lowest 3 minima and went on from the lowest. Each functional relaxed the atoms and the lattice itself, and went on downhill wherever a vibration at Γ was unstable, alone or with a strain, whose stiffness was taken from the learned potential. So only distortions with this cell's period were tried. PBEsol then relaxed the cell again from forms in which some or all of its oppositely polarised chains of octahedra were made parallel. None ended in another form of this phase that was clearly lower. Each other phase has its own search and relaxations, in a cell and on a k-mesh of its own. HSE06's energies are for the r²SCAN+rVV10 structures, as PBEsol's on a fine k-mesh plus the hybrid's change from it on a coarse one.", "definitions": "A formula unit is that of the undoped host, CaTiO₃, with its share of any added or missing atoms. Energies have no zero-point or thermal part, and no surfaces. A cell's framework is the bonds of the cations on Ti's sites, up to 1.3 times each one's mean length. The cell counts as its phase while it keeps most of the ideal framework's bonds, gains few others, and keeps roughly its shape, so it may be tilted, distorted, or rebuilt around a dopant. Coordinations are Hoppe's effective ones. Other compounds of these elements, which weren't tried, may lie lower.", "known_errors": ["These energies have no check against measurements for such oxides.", "No superlattice has a check against measurements.", "In four cases, finer k-meshes moved these energies by up to 1.5 meV per formula unit (6% of that difference), and HSE06's by up to 4 meV (1% of that one).", "The learned potential slightly favours polar forms. Of the first 135 cells that were searched again from another seed, two ended lower, by 1 and 4 meV per formula unit. "], "a_formula_unit_could_split_into": {"perovskite CaTiO₃": 0.5, "perovskite CaHfO₃": 0.5}, "its energy over the compounds into which it could split, in meV per formula unit": {"r²SCAN+rVV10": 64.1, "PBEsol": 61.0, "LDA": 67.8, "HSE06": 65.9, "methods_agree_on_the_sign": "yes"}, "each_phase_in_r²SCAN+rVV10": {"perovskite": {"space_group": "P2_1", "a_b_c_A": [3.908, 3.898, 3.892], "volume_per_formula_unit_A3": 59.26, "mean_bond_A_and_coordination": {"Ca": [2.452, 7.0], "Ti": [1.956, 5.6], "Hf": [2.064, 6.0]}, "framework's_bonds": {"ideal": 48, "lost": 0, "new": 0}, "largest_shift_from_an_ideal_site_A": 0.67, "HSE06_gap_eV": 4.18}, "perovskite CaTiO₃": {"space_group": "Pnma", "a_b_c_A": [3.813, 3.813, 3.802], "volume_per_formula_unit_A3": 55.25, "mean_bond_A_and_coordination": {"Ca": [2.462, 7.7], "Ti": [1.953, 6.0]}, "framework's_bonds": {"ideal": 24, "lost": 0, "new": 0}, "largest_shift_from_an_ideal_site_A": 0.44, "HSE06_gap_eV": 3.97}, "perovskite CaHfO₃": {"space_group": "Pnma", "a_b_c_A": [3.98, 3.98, 3.971], "volume_per_formula_unit_A3": 62.87, "mean_bond_A_and_coordination": {"Ca": [2.443, 6.4], "Hf": [2.079, 6.0]}, "framework's_bonds": {"ideal": 24, "lost": 0, "new": 0}, "largest_shift_from_an_ideal_site_A": 0.62, "HSE06_gap_eV": 6.17}}, "run_times": ["a search with the learned potential PET-MAD, 3 runs (20 to 40 atoms): 56 to 131 s each on 16 vCPUs (AMD EPYC, Intel Xeon).", "PBEsol relaxation in VASP, 7 runs (40 atoms): 217 to 1,211 s each on 32 vCPUs (AMD EPYC, Intel Xeon).", "PBEsol forces on displaced atoms in VASP, 7 runs (40 atoms): 1,355 to 2,069 s each on 32 vCPUs (AMD EPYC, Intel Xeon).", "r²SCAN+rVV10 relaxation in VASP (40 atoms): 731 s on 32 vCPUs (Intel Xeon).", "PBEsol permittivity and Born charges by perturbation theory in VASP, 2 runs (40 atoms): 1,772 to 1,858 s each on 32 vCPUs (Intel Xeon).", "r²SCAN+rVV10 forces on displaced atoms in VASP, 6 runs (40 atoms): 767 to 1,343 s each on 32 vCPUs (AMD EPYC, Intel Xeon).", "r²SCAN+rVV10 relaxation under constant forces in VASP (40 atoms): 902 s on 32 vCPUs (AMD EPYC).", "PBEsol relaxation under constant forces in VASP (40 atoms): 225 s on 32 vCPUs (Intel Xeon).", "LDA relaxation in VASP (40 atoms): 491 s on 32 vCPUs (Intel Xeon).", "LDA forces on displaced atoms in VASP, 3 runs (40 atoms): 515 to 1,202 s each on 32 vCPUs (AMD EPYC, Intel Xeon).", "LDA permittivity and Born charges by perturbation theory in VASP (40 atoms): 2,066 s on 32 vCPUs (Intel Xeon).", "LDA relaxation under constant forces in VASP (40 atoms): 279 s on 32 vCPUs (AMD EPYC).", "r²SCAN+rVV10 levels on a fine mesh in VASP (40 atoms): 740 s on 32 vCPUs (AMD EPYC).", "PBEsol levels on a fine mesh in VASP, 2 runs (40 atoms): 390 to 736 s each on 32 vCPUs (AMD EPYC, Intel Xeon).", "LDA levels on a fine mesh in VASP (40 atoms): 625 s on 32 vCPUs (Intel Xeon).", "HSE06 single point in VASP, 3 runs (20 to 40 atoms): 391 to 1,483 s each on 32 vCPUs (AMD EPYC, Intel Xeon).", "dielectric-dependent hybrid single point in VASP (40 atoms): 1,549 s on 32 vCPUs (Intel Xeon).", "PBEsol relaxation in VASP, 4 runs (20 atoms): 103 to 194 s each on 16 vCPUs (AMD EPYC, Intel Xeon).", "PBEsol forces on displaced atoms in VASP, 4 runs (20 atoms): 459 to 638 s each on 16 vCPUs (AMD EPYC, Intel Xeon).", "r²SCAN+rVV10 relaxation in VASP, 2 runs (20 atoms): 630 to 703 s each on 16 vCPUs (AMD EPYC).", "PBEsol permittivity and Born charges by perturbation theory in VASP, 2 runs (20 atoms): 519 to 872 s each on 16 vCPUs (AMD EPYC).", "r²SCAN+rVV10 forces on displaced atoms in VASP, 5 runs (20 atoms): 498 to 1,066 s each on 16 vCPUs (AMD EPYC, Intel Xeon).", "LDA relaxation in VASP, 2 runs (20 atoms): 141 to 231 s each on 16 vCPUs (AMD EPYC).", "LDA forces on displaced atoms in VASP, 4 runs (20 atoms): 151 to 623 s each on 16 vCPUs (AMD EPYC).", "PBEsol levels on a fine mesh in VASP, 2 runs (20 atoms): 107 to 204 s each on 16 vCPUs (AMD EPYC, Intel Xeon)."]}